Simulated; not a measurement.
{"property": "segregation of a dopant, solute or vacancy to a planar fault", "host": "RuAl", "host_structure": "B2", "fault": "antiphase boundary on (1 1 0), with a shift of 1/2[1 -1 1]", "guest": "Ta on a site of Al", "series": ["Guests on sites of Al at the antiphase boundary on (1 1 0), with a shift of 1/2[1 -1 1] in B2 RuAl"], "definition": "A segregation energy is that of the cell with the guest at a site, less that with it at the reference, 11.6 Å from the fault's middle. A negative one means that the fault binds the guest. As the clean fault relaxed, its two sides moved 0.6 Å sideways from the ideal structure's.", "method": "r²SCAN, with plane waves and PAW, in a fixed periodic cell of 132 sites, in which the faults lie 23 Å apart and the guest 8.4 Å from its images. The learned potential PET-MAD, which knows no charge, relaxed 15 starts, with the guest or its neighbours pushed off each site. r²SCAN relaxed every atom, from each ideal site, keeping each start's symmetry. The plane waves faded out smoothly about a cutoff of 450 eV, with Gaussian smearing of 0.2 eV, and energies are taken to zero width. It was relaxed on 3×3×1 k-points, and its energy is on 9×8×2. The DFT code's search for lower electronic states ran on each final structure, on the coarser mesh, and included magnetic ones. PBEsol and RPBE repeated the main sites as single points on r²SCAN's structures, at 360 and 360 eV. The structures were scaled by 0.998 for PBEsol and 1.013 for RPBE, which brings the pure host to that functional's own volume. There is no spin–orbit coupling, and no vibration or temperature. Neighbours are listed out to 3.15 Å, or to 1.22 times the nearest one's distance if that is more.", "known_errors": "These segregation energies haven't been checked against measurements. Wider or longer cells, or denser k-meshes, moved the energies of ten substitutional solutes in nonmagnetic elemental metals by 0.005 eV (5%) on average, and at most by 0.02. Larger cells weren't tried in compounds. A search with three times the starts and no symmetry changed one of 13 cases drawn at random, none of them an interstitial, by over 0.01 eV. That was Ni in TiN, by 0.06, which can leave its site in several directions. A metal's expansion is an estimate, corrected by the finer mesh's stress and a guessed stiffness, and can differ by 0.05 Å from its relaxed structure's.", "segregation_energy_on_the_site_nearest_the_fault's_middle_eV": {"r2SCAN": 0.249, "PBEsol": 0.212, "RPBE": 0.228}, "agreement": "The methods agree on the sign. They span 0.037, or 16% of their mean size.", "lowest_site_near_the_fault": {"height_ang": -5.28, "segregation_energy_eV": {"r2SCAN": -0.003, "PBEsol": 0.002, "RPBE": 0.004}}, "sites": [{"height_ang": -1.13, "segregation_energy_eV": {"r2SCAN": 0.249, "PBEsol": 0.212, "RPBE": 0.228}, "r2SCAN": {"without_the_guest": {"neighbours_ang": "2 Ru at 2.525, 2 Ru at 2.578, 2 Ru at 2.598, 1 Ru at 2.761, 2 Al at 2.876, 1 Al at 2.922, 1 Al at 2.974, 2 Al at 2.983"}, "neighbours_ang": "2 Ru at 2.564, 2 Ru at 2.590, 2 Ru at 2.633, 1 Ru at 2.805, 1 Al at 2.884, 1 Al at 2.890, 1 Al at 2.972, 2 Al at 3.000, 1 Al at 3.026", "move_off_the_site_ang": 0.05, "bader_charge_e": 1.26, "segregation_on_the_coarser_mesh_eV": 0.273}}, {"height_ang": -3.19, "segregation_energy_eV": {"r2SCAN": 0.185, "PBEsol": 0.173, "RPBE": 0.166}, "r2SCAN": {"without_the_guest": {"neighbours_ang": "2 Ru at 2.574, 4 Ru at 2.583, 2 Ru at 2.670, 1 Al at 2.922, 1 Al at 2.965, 2 Al at 2.976, 2 Al at 2.983"}, "neighbours_ang": "2 Ru at 2.583, 4 Ru at 2.616, 1 Ru at 2.732, 1 Ru at 2.737, 2 Al at 2.972, 1 Al at 2.985, 2 Al at 2.994, 1 Al at 3.013", "move_off_the_site_ang": 0.05, "segregation_on_the_coarser_mesh_eV": 0.199}}, {"height_ang": -5.28, "segregation_energy_eV": {"r2SCAN": -0.003, "PBEsol": 0.002, "RPBE": 0.004}, "r2SCAN": {"without_the_guest": {"neighbours_ang": "4 Ru at 2.583, 4 Ru at 2.588, 1 Al at 2.965, 2 Al at 2.979, 3 Al at 2.984"}, "neighbours_ang": "5 Ru at 2.618, 1 Ru at 2.621, 2 Ru at 2.641, 4 Al at 2.989, 1 Al at 2.998, 1 Al at 3.004", "move_off_the_site_ang": 0.02, "segregation_on_the_coarser_mesh_eV": -0.014}}, {"height_ang": -9.5, "segregation_energy_eV": {"r2SCAN": 0.002}, "r2SCAN": {"without_the_guest": {"neighbours_ang": "8 Ru at 2.583, 4 Al at 2.983, 2 Al at 2.987"}, "neighbours_ang": "4 Ru at 2.621, 3 Ru at 2.625, 1 Ru at 2.629, 2 Al at 2.990, 4 Al at 2.999", "move_off_the_site_ang": 0.0, "segregation_on_the_coarser_mesh_eV": -0.002}}, {"height_ang": -11.61, "role": "the reference", "stands_at_eV": 0.0, "r2SCAN": {"without_the_guest": {"neighbours_ang": "8 Ru at 2.584, 6 Al at 2.982"}, "neighbours_ang": "6 Ru at 2.622, 2 Ru at 2.628, 2 Al at 2.988, 4 Al at 2.998", "move_off_the_site_ang": 0.0}}], "relaxation_volume_at_the_reference_from_the_cell's_pressure_r2SCAN_ang3": 5.2, "clean_fault_r2SCAN": {"energy_mJ_per_m2": 610, "expansion_along_the_normal_ang": 0.17, "volume_for_each_site_ang3": 13.37}, "perfect_crystal_r2SCAN": {"space_group": "Pm-3m (221)", "unstrained_cell_to_which_the_indices_refer": {"a_ang": 2.983, "b_ang": 2.983, "c_ang": 2.983, "alpha": 90.0, "beta": 90.0, "gamma": 90.0}, "bulk_modulus_at_fixed_shape_and_sites_GPa": 220}, "structures_r2SCAN": {"about": "The atoms are those nearest the guest, in Å from it, with z along the fault's normal.", "cell_ang": [[0.0, 8.438, 0.0], [-8.95, 0.0, 0.0], [-1.492, 0.559, 23.374]], "at_a_height_of_-1.13_ang": ["Ta 0.000 0.000 0.000", "Ru 1.496 -0.047 -2.081", "Ru -1.502 -0.048 -2.080", "Ru -1.518 2.095 0.105", "Ru 1.520 2.095 0.104", "Ru 1.503 -2.156 0.135", "Ru -1.505 -2.156 0.134", "Ru -0.007 -1.640 2.276", "Al 1.500 0.449 2.422", "Al -1.514 0.448 2.421", "Al -0.003 2.079 -2.124", "Al 3.000 -0.023 -0.021", "Al -3.000 -0.021 -0.020", "Al -0.003 -2.182 -2.097", "Ru -0.008 2.542 2.213", "Ru 2.979 -1.657 2.238", "Ru -2.994 -1.657 2.238", "Al 0.000 4.200 -0.024", "Al 3.001 2.060 -2.113", "Al -0.002 -0.049 -4.209", "Al -3.003 2.059 -2.112", "Al 2.986 -2.167 -2.099", "Al -2.990 -2.168 -2.099", "Ru -0.006 0.469 4.447", "Ru 2.976 2.573 2.221", "Ru -2.993 2.572 2.221", "Al 1.473 -3.776 2.383", "Al -1.489 -3.776 2.385"], "at_the_reference": ["Ta 0.000 0.000 0.000", "Ru 1.516 -2.137 -0.001", "Ru -1.516 2.137 0.001", "Ru 1.516 2.138 0.000", "Ru -1.516 -2.138 0.000", "Ru -1.512 -0.002 2.145", "Ru 1.512 0.002 -2.145", "Ru 1.517 -0.002 2.146", "Ru -1.517 0.002 -2.146", "Al 2.988 0.000 0.001", "Al -2.988 0.000 -0.001", "Al -0.002 -2.119 -2.119", "Al 0.002 2.119 2.119", "Al 0.002 -2.122 2.118", "Al -0.002 2.122 -2.118", "Al 0.000 4.219 0.000", "Al 2.994 -2.115 -2.120", "Al 2.991 2.118 -2.120", "Al -2.991 -2.118 2.120", "Al -2.994 2.115 2.120", "Al 2.997 2.114 2.120", "Al -2.997 -2.114 -2.120", "Al 2.996 -2.118 2.119", "Al -2.996 2.118 -2.119", "Al 0.002 -0.001 4.240", "Al -0.002 0.001 -4.240"]}, "run_times": ["r²SCAN relaxation of the perfect crystal, in the DFT code (2 atoms): 15 s on 8 vCPUs (AMD EPYC).", "a search of a boundary's structures on the learned potential PET-MAD (22 atoms): 35 s on 16 vCPUs (Intel Xeon).", "r²SCAN relaxation of a fault, with single points of it and of the perfect crystal, in the DFT code (22 atoms): 581 s on 16 vCPUs (AMD EPYC).", "a search of a guest's sites and forms on the learned potential PET-MAD (132 atoms): 44 s on 16 vCPUs (AMD EPYC).", "r²SCAN runs of the wide cell without a guest, in the DFT code, 2 runs (132 atoms): 312 to 456 s each on 16 vCPUs (AMD EPYC).", "r²SCAN relaxation and single point of a guest at one site, in the DFT code, 5 runs (132 atoms): 811 to 1,935 s each on 16 vCPUs (AMD EPYC, Intel Xeon).", "PBEsol search for the perfect crystal's volume, in the DFT code (2 atoms): 6 s on 8 vCPUs (AMD EPYC).", "PBEsol single points on r²SCAN's structures, in the DFT code, 4 runs (132 atoms): 373 to 721 s each on 16 vCPUs (AMD EPYC, Intel Xeon).", "RPBE search for the perfect crystal's volume, in the DFT code (2 atoms): 9 s on 8 vCPUs (AMD EPYC).", "RPBE single points on r²SCAN's structures, in the DFT code, 4 runs (132 atoms): 437 to 1,496 s each on 16 vCPUs (AMD EPYC, Intel Xeon)."]}